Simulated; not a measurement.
{"material": "Pnma CaSnO₃(001) on P31c Si₃N₄(10-10)", "family": "junctions of semiconductors and insulators", "design": {"substrate": "Si3N4 P31c", "film": "CaSnO3", "fit": 1}, "method": "One abrupt interface between two stoichiometric slabs in vacuum, at 0 K, with the film strained to the substrate. Indices are on the axes of each space group's standard setting. Each crystal was relaxed beforehand in r²SCAN+rVV10 in VASP. The learned potential PET-MAD ranked its faces and endings, and with D3 chose the arrangement, and but for magnetic metals and some other magnets set the film's thinning and inner displacements and each slab's far face, which DFT holds as they are. r²SCAN+rVV10 in our DFT code (PAW, 480 eV, dipole correction) relaxed up to 6 Å on each side of the interface, and the same atoms of each slab alone, for up to three pairs of endings. The values are those of the pair with the highest work of separation less the cost of its two cuts, which is the potential's less what the bare slabs gain in DFT. Band edges are those of the unstrained bulk crystals in HSE06, plus any spin–orbit shift from r²SCAN in VASP, lined up by the atoms' potentials in each slab's middle, and followed to the interface along any field there.", "check_against_measurements": {"summary": "The valence offsets were compared with published measurements on 103 pairs, whatever face was measured, and the conduction offsets on 40, many of them derived from measured gaps. They were 0.91 and 0.93 eV off (root mean square). Half of the valence offsets were within 0.38 eV, but 19 missed by over 1 eV, and the worst by 3.9 eV. Sorted afterwards, those with a face that is said to be made neutral by a partly filled plane, or with a warning of a field, did no better than predicting no change, and those with a gap of over 6 eV were about 1.2 eV off. The work and the dipole are unchecked. About a fifth of the library was added after this comparison: most of its magnets, ordered alloys and semimetals, every crystal of over 24 atoms, and those with Pr, Nd or a noble gas.", "properties": {"valence offset": {"bar": "missed, with a mean error in a change of 0.92 eV, against a bar of 0.35 and 1.76 for predicting no change", "least_change_taken_as_resolved": "0.95 eV"}, "conduction offset": {"bar": "missed, with a mean error in a change of 0.70 eV, against a bar of 0.35 and 1.42 for predicting no change", "least_change_taken_as_resolved": "0.95 eV"}}}, "warnings": ["Only those faces of Si₃N₄ that have small cells were tried, so it may have one of lower energy.", "Nothing tests how far the two crystals would react in time, or whether this interface could be grown. Other faces, endings or oxygen contents can give very different values."], "caution": "Some of these results are doubtful; see the notes after them.", "substrate": {"formula": "Si3N4", "space_group": "P31c", "lattice_lengths_A": [7.744, 7.744, 5.614], "face": "(10-10)", "cells_in_the_ending": 1, "outer_planes_before_relaxing": "N₂, Si₂N at 0.5 Å, Si at 1.1 Å, Si at 1.7 Å (the cut goes through a plane of N₄, and leaves it partly filled, with N₂)", "on_the_relaxed_bare_face": "each element's outermost atom lies at a depth of 0.0 Å for N and 0.7 Å for Si", "hse06_gap_eV": 6.14, "r2scan_rvv10_gap_without_spin_orbit_coupling_eV": 5.31, "spin_orbit_coupling_included": false, "bare_ionisation_energy_eV": 8.43, "bare_electron_affinity_eV": 2.29}, "film": {"formula": "CaSnO3", "space_group": "Pnma", "lattice_lengths_A": [5.683, 7.885, 5.51], "face": "(001)", "cells_in_the_ending": 1, "outer_planes_before_relaxing": "O₂, O at 0.5 Å, Ca₂Sn₂ at 1.1 Å, O at 1.7 Å", "on_the_relaxed_bare_face": "each element's outermost atom lies at a depth of 0.0 Å for O, 0.5 Å for Ca and 1.0 Å for Sn", "note": "The lattice lengths are the unstrained crystal's, and the bare levels the strained film's.", "hse06_gap_eV": 4.21, "r2scan_rvv10_gap_without_spin_orbit_coupling_eV": 3.25, "spin_orbit_coupling_included": true, "bare_ionisation_energy_eV": 7.65, "bare_electron_affinity_eV": 3.45}, "fit": "1 cell of CaSnO₃(001) on 1 of Si₃N₄(10-10), with [100] along [0001], in 43.5 Å² and 154 atoms; the film is strained by −1.2% and −1.8% in the plane and +1.3% along its normal", "values": {"valence_offset_eV": -2.51, "conduction_offset_eV": -4.44, "work_of_separation_J_per_m2": 3.94, "shortest_distance_across_A": 1.66, "interface_dipole_eV": -3.29, "alignment": "staggered (type II), with the lower conduction edge in CaSnO₃ and the higher valence edge in Si₃N₄"}, "standard_errors": {}, "definitions": {"valence_offset_eV": "The film's valence edge less the substrate's.", "conduction_offset_eV": "The film's conduction edge less the substrate's.", "work_of_separation_J_per_m2": "The energy to part the interface into two relaxed slabs, with the film still strained.", "shortest_distance_across_A": "The shortest distance between an atom of the substrate and one of the film.", "interface_dipole_eV": "How far joining raises the film's levels against the substrate's, from where a common vacuum level puts them."}, "search": ["the learned potential PET-MAD, with D3's dispersion, relaxed 32 placings of 2 pairs of endings, and has a work of separation of 4.04 J/m² for this one", "Si₃N₄ ends, before relaxing and in one cell of its face, in N₂, Si₂N at 0.5 Å, Si at 1.1 Å, Si at 1.7 Å (the cut goes through a plane of N₄, and leaves it partly filled, with N₂)", "CaSnO₃ ends, before relaxing and in one cell of its face, in O₂, O at 0.5 Å, Ca₂Sn₂ at 1.1 Å, O at 1.7 Å"], "other_endings": ["in the same DFT with Si₃N₄ ending in Si, SiN at 0.7 Å, N₄ at 1.2 Å, Si at 1.7 Å (the cut goes through a plane of Si₂, and leaves it partly filled, with Si), which ranks 1.40 J/m² behind: valence offset −3.00 eV, conduction offset −4.93 eV, dipole −3.40 eV and work of separation 2.26 J/m², with a bare ionisation energy of 8.05 eV for Si₃N₄ and O–Si nearest across (its joined cell's furthest atom, of Ca, moved 2.12 Å; less sure, for a field in a slab, states deep in a bare slab's gap, a rearranged joined cell, a rearranged bare slab and the start of a reaction or of mixing)"], "bonding": "shortest distance across 1.66 Å (O–Si, the film's atom first); contacts within 1.17 times their covalent radii and 0.7 Å of both atoms' shortest: O–Si 6.9 per nm² at 1.66–1.76 Å, Sn–N 4.6 per nm² at 2.01–2.11 Å, Ca–N 6.9 per nm² at 2.15–2.58 Å, Ca–Si 2.3 per nm² at 3.02 Å", "structure": {"cell_A": [[5.614, 0.0, 0.0], [0.0, 7.744, 0.0], [0.0, 0.0, 53.76]], "symbols": "N N N Si Si Si Si N N N N N Si Si Si Si N N N N N Si Si Si Si N N N N N N Si Si Si Si N N N N N Si Si Si Si N N N N N Si Si Si Si N N N N N N Si Si Si Si N N N N N Si Si Si Si N N N N N Si Si Si Si N N N O O O Ca Sn Sn Ca O O O O O O Ca Sn Sn Ca O O O O O O Ca Sn Sn Ca O O O O O O Ca Sn Sn Ca O O O O O O Ca Sn Sn Ca O O O O O O Ca Sn Sn Ca O O O O O O Ca Sn Sn Ca O O O", "substrate_atoms": 84, "positions_from_the_learned_potential_A": [[2.78, 3.97, 7.79], [0.84, 6.24, 7.2], [1.52, 1.29, 7.39], [0.68, 0.01, 7.9], [1.84, 5.33, 8.09], [1.75, 2.57, 8.4], [4.16, 3.57, 9.06], [0.14, 2.8, 9.29], [3.02, 2.41, 9.59], [5.45, 0.0, 9.44], [1.54, 5.55, 9.76], [4.27, 5.07, 9.96], [5.6, 6.18, 10.22], [5.58, 1.43, 10.48], [2.8, 5.23, 10.88], [2.79, 2.24, 11.24], [1.44, 1.18, 11.46], [4.35, 1.65, 11.74], [2.49, 3.85, 11.85], [0.18, 6.54, 11.9], [2.99, 6.52, 12.0], [1.59, 7.45, 12.36], [4.45, 6.43, 12.94], [4.45, 1.63, 13.49], [2.81, 4.09, 13.52], [4.34, 4.9, 13.76], [3.02, 2.45, 14.05], [1.64, 7.74, 14.07], [4.45, 7.74, 14.07], [0.22, 2.45, 14.09], [1.53, 4.9, 14.37], [5.61, 4.09, 14.62], [1.64, 1.63, 14.64], [1.64, 6.43, 15.19], [4.45, 7.43, 15.77], [0.22, 6.5, 16.18], [3.02, 6.54, 16.2], [5.3, 3.87, 16.3], [1.53, 1.69, 16.38], [4.34, 1.16, 16.68], [5.61, 2.3, 16.95], [5.61, 5.22, 17.34], [2.81, 1.35, 17.5], [2.81, 6.17, 17.89], [1.53, 5.03, 18.16], [4.34, 5.56, 18.46], [2.49, 7.74, 18.54], [0.22, 2.66, 18.64], [3.02, 2.63, 18.66], [1.64, 3.56, 19.07], [4.45, 2.56, 19.65], [4.45, 5.5, 20.19], [2.81, 0.22, 20.22], [4.34, 1.03, 20.47], [3.02, 6.32, 20.75], [1.64, 3.87, 20.77], [4.45, 3.87, 20.77], [0.22, 6.32, 20.79], [1.53, 1.03, 21.08], [5.61, 0.22, 21.32], [1.64, 5.5, 21.35], [1.66, 2.56, 21.9], [4.44, 3.55, 22.48], [0.24, 2.63, 22.87], [3.03, 2.64, 22.92], [5.29, 0.01, 23.01], [1.51, 5.58, 23.06], [4.32, 5.04, 23.38], [5.6, 6.18, 23.66], [0.04, 1.36, 24.03], [2.77, 5.26, 24.18], [2.81, 2.31, 24.64], [1.53, 1.14, 24.9], [4.41, 1.78, 25.13], [2.4, 3.91, 25.17], [0.21, 6.49, 25.34], [2.98, 6.52, 25.34], [1.59, 7.42, 25.88], [4.41, 6.38, 26.31], [4.35, 1.63, 26.85], [2.74, 4.0, 26.84], [4.17, 4.94, 27.23], [2.95, 2.4, 27.22], [4.34, 7.73, 27.34], [3.66, 0.3, 46.56], [3.66, 4.03, 46.55], [0.23, 6.03, 46.39], [2.6, 2.17, 45.78], [5.36, 4.19, 45.59], [5.36, 0.14, 45.6], [2.57, 6.04, 46.08], [0.26, 2.16, 45.54], [1.54, 7.6, 44.58], [1.55, 4.47, 44.58], [4.5, 7.63, 43.79], [4.51, 4.43, 43.79], [2.96, 2.16, 43.51], [0.22, 6.04, 42.86], [2.71, 4.1, 42.89], [2.71, 0.23, 42.89], [5.26, 2.16, 42.82], [2.49, 6.04, 42.29], [1.05, 0.66, 41.74], [1.05, 3.67, 41.74], [3.82, 0.65, 41.19], [3.82, 3.68, 41.19], [5.28, 6.04, 40.67], [2.41, 2.16, 40.14], [5.5, 4.1, 40.08], [5.5, 0.23, 40.08], [2.98, 6.04, 40.01], [0.1, 2.16, 39.48], [1.56, 7.55, 38.97], [1.57, 4.52, 38.97], [4.37, 7.55, 38.4], [4.37, 4.52, 38.4], [2.91, 2.16, 37.88], [0.18, 6.04, 37.35], [2.69, 4.1, 37.29], [2.69, 0.23, 37.29], [5.21, 2.16, 37.22], [2.48, 6.04, 36.69], [1.02, 0.65, 36.18], [1.02, 3.68, 36.17], [3.82, 0.65, 35.61], [3.82, 3.68, 35.61], [5.28, 6.04, 35.09], [2.41, 2.16, 34.56], [5.5, 4.1, 34.5], [5.5, 0.23, 34.5], [2.98, 6.04, 34.43], [0.1, 2.16, 33.9], [1.56, 7.55, 33.39], [1.57, 4.52, 33.39], [4.39, 7.54, 32.83], [4.37, 4.5, 32.81], [2.87, 2.17, 32.26], [0.17, 6.0, 31.82], [2.68, 4.12, 31.7], [2.73, 0.22, 31.76], [5.22, 2.21, 31.64], [2.46, 6.05, 31.14], [1.08, 0.67, 30.5], [1.0, 3.68, 30.5], [3.9, 0.65, 30.1], [3.89, 3.7, 30.06], [5.36, 6.04, 29.59], [2.37, 2.19, 29.29], [5.43, 4.19, 28.76], [5.57, 0.16, 28.93], [2.88, 6.26, 28.91], [5.54, 2.17, 28.01], [1.53, 7.55, 27.53], [1.59, 4.62, 27.86]], "relaxed_positions_A": [[2.78, 3.97, 7.79], [0.84, 6.24, 7.2], [1.52, 1.29, 7.39], [0.68, 0.01, 7.9], [1.84, 5.33, 8.09], [1.75, 2.57, 8.4], [4.16, 3.57, 9.06], [0.14, 2.8, 9.29], [3.02, 2.41, 9.59], [5.45, 0.0, 9.44], [1.54, 5.55, 9.76], [4.27, 5.07, 9.96], [5.6, 6.18, 10.22], [5.58, 1.43, 10.48], [2.8, 5.23, 10.88], [2.79, 2.24, 11.24], [1.44, 1.18, 11.46], [4.35, 1.65, 11.74], [2.49, 3.85, 11.85], [0.18, 6.54, 11.9], [2.99, 6.52, 12.0], [1.59, 7.45, 12.36], [4.45, 6.43, 12.94], [4.45, 1.63, 13.49], [2.81, 4.09, 13.52], [4.34, 4.9, 13.76], [3.02, 2.45, 14.05], [1.64, 7.74, 14.07], [4.45, 7.74, 14.07], [0.22, 2.45, 14.09], [1.53, 4.9, 14.37], [5.61, 4.09, 14.62], [1.64, 1.63, 14.64], [1.64, 6.43, 15.19], [4.45, 7.43, 15.77], [0.22, 6.5, 16.18], [3.02, 6.54, 16.2], [5.3, 3.87, 16.3], [1.53, 1.69, 16.38], [4.34, 1.16, 16.68], [5.61, 2.3, 16.95], [5.61, 5.22, 17.34], [2.81, 1.35, 17.5], [2.81, 6.17, 17.89], [1.53, 5.03, 18.16], [4.34, 5.56, 18.46], [2.49, 7.74, 18.54], [0.22, 2.66, 18.64], [3.02, 2.63, 18.66], [1.64, 3.56, 19.07], [4.45, 2.56, 19.65], [4.45, 5.5, 20.19], [2.81, 0.22, 20.22], [4.34, 1.03, 20.47], [3.02, 6.32, 20.75], [1.64, 3.87, 20.77], [4.45, 3.87, 20.77], [0.22, 6.32, 20.79], [1.53, 1.03, 21.08], [5.61, 0.22, 21.32], [1.64, 5.5, 21.35], [1.65, 2.56, 21.9], [4.45, 3.55, 22.48], [0.24, 2.64, 22.88], [3.03, 2.64, 22.92], [5.3, 0.01, 23.02], [1.51, 5.57, 23.07], [4.32, 5.04, 23.39], [5.6, 6.18, 23.66], [0.04, 1.36, 24.04], [2.77, 5.25, 24.19], [2.81, 2.3, 24.64], [1.53, 1.14, 24.93], [4.41, 1.78, 25.16], [2.41, 3.9, 25.19], [0.21, 6.49, 25.36], [2.97, 6.52, 25.36], [1.59, 7.42, 25.88], [4.41, 6.39, 26.31], [4.37, 1.63, 26.87], [2.74, 3.99, 26.87], [4.16, 4.96, 27.26], [2.99, 2.41, 27.27], [4.34, 7.73, 27.36], [3.65, 0.29, 46.57], [3.65, 4.02, 46.57], [0.23, 6.03, 46.41], [2.59, 2.16, 45.8], [5.35, 4.18, 45.61], [5.35, 0.13, 45.62], [2.56, 6.03, 46.1], [0.25, 2.15, 45.56], [1.53, 7.59, 44.6], [1.54, 4.46, 44.6], [4.49, 7.62, 43.81], [4.5, 4.43, 43.81], [2.95, 2.15, 43.52], [0.21, 6.03, 42.88], [2.7, 4.09, 42.91], [2.7, 0.22, 42.91], [5.25, 2.15, 42.84], [2.48, 6.03, 42.31], [1.04, 0.65, 41.76], [1.04, 3.66, 41.76], [3.81, 0.64, 41.21], [3.81, 3.67, 41.21], [5.28, 6.03, 40.69], [2.4, 2.15, 40.16], [5.49, 4.09, 40.09], [5.49, 0.22, 40.1], [2.97, 6.03, 40.03], [0.09, 2.15, 39.5], [1.56, 7.54, 38.98], [1.56, 4.51, 38.98], [4.36, 7.54, 38.42], [4.36, 4.51, 38.42], [2.9, 2.15, 37.9], [0.17, 6.03, 37.37], [2.68, 4.09, 37.3], [2.68, 0.22, 37.31], [5.2, 2.15, 37.24], [2.47, 6.03, 36.71], [1.01, 0.64, 36.19], [1.01, 3.67, 36.19], [3.81, 0.64, 35.63], [3.81, 3.67, 35.63], [5.28, 6.03, 35.11], [2.4, 2.15, 34.58], [5.49, 4.09, 34.52], [5.49, 0.22, 34.52], [2.97, 6.03, 34.45], [0.09, 2.15, 33.92], [1.56, 7.54, 33.4], [1.56, 4.51, 33.41], [4.37, 7.52, 32.87], [4.34, 4.5, 32.86], [2.87, 2.16, 32.3], [0.16, 5.98, 31.83], [2.68, 4.11, 31.71], [2.72, 0.21, 31.77], [5.2, 2.2, 31.63], [2.46, 6.05, 31.17], [1.07, 0.66, 30.54], [0.99, 3.68, 30.56], [3.89, 0.64, 30.13], [3.89, 3.67, 30.1], [5.35, 6.03, 29.63], [2.33, 2.19, 29.3], [5.42, 4.19, 28.77], [5.57, 0.14, 28.94], [2.88, 6.27, 28.92], [5.56, 2.17, 28.05], [1.53, 7.55, 27.55], [1.61, 4.6, 27.91]], "largest_force_eV_per_A": 0.05}, "notes_on_the_results": {"warnings": ["Si₃N₄'s bare levels, and so the dipole, are those of its partly filled plane, and may be far from a real surface's. So may the line-up, where the crystals hardly bond.", "Alone, the slab of Si₃N₄ has rearranged, moving an atom of N by 1.2 Å. Its bare levels are that slab's, and the work is measured against it."]}, "run_times": ["structure search with the learned potential PET-MAD and D3 (154 atoms): 610 s on 16 vCPUs (AMD EPYC).", "r²SCAN+rVV10 potentials and edges of a bulk crystal in our DFT code, 2 runs (20 to 28 atoms): 6 to 8 s each on 16 vCPUs (AMD EPYC).", "HSE06 band edges of a bulk crystal in our DFT code (28 atoms): 12 s on 16 vCPUs (AMD EPYC).", "HSE06 band edges of a bulk crystal in our DFT code (20 atoms): 8 s on 60 vCPUs (AMD EPYC).", "r²SCAN+rVV10 relaxation of a slab in our DFT code, 5 runs (70 to 154 atoms): 80 to 1,229 s each on 16 vCPUs (AMD EPYC, Intel Xeon).", "r²SCAN+rVV10 single point of a slab in our DFT code, 5 runs (70 to 154 atoms): 33 to 249 s each on 16 vCPUs (AMD EPYC, Intel Xeon)."]}